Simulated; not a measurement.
{"formula": "K2CuH2F8", "space_group": "P2_1/c", "property": "Bader charges", "method": {"name": "r²SCAN, with Bader's analysis of the density", "program": "our DFT code", "known_error": "In our tests on over 100 crystals, our DFT code's and VASP's mean charges of an element differed by 0.01 e in the median, and by about 0.3 e at most, in perchlorates, where our DFT code's match a calculation with all the electrons."}, "notes": ["Sites are numbered by element in the order of the structure's list, and are given only where an element's atoms differ by 0.05 e or more.", "A Bader charge is not an oxidation state: in a salt it's usually smaller, and in an alloy it also counts how the atoms share the space.", "Our own script averages the atoms' charges, and gives any maximum of the density on a bond between two like atoms of a non-metal or metalloid to those atoms.", "The remaining notes are on the crystal's structure and ground state.", "r²SCAN can choose the wrong magnetic order, or give one to a crystal that really has none."], "caution": "The crystal's structure or ground state is in some doubt; see the notes after the results.", "values": {"mean_charges_e": {"K": 0.92, "Cu": 1.83, "H": 0.75, "F": -0.65}, "charges_of_unlike_sites_e": {"F1": -0.67, "F2": -0.57, "F3": -0.56, "F4": -0.79}, "mean_basin_volumes_Å3": {"K": 18.9, "Cu": 6.3, "H": 1.0, "F": 15.7}}, "structure": {"cell": {"a": 5.184, "b": 8.037, "c": 8.315, "beta": 92.65}, "sites": [["K", "4e", 0.4226, 0.1845, 0.7112], ["Cu", "2a", 0, 0, 0], ["H", "4e", 0.1374, 0.6706, 0.0536], ["F", "4e", 0.0932, 0.2291, 0.9608], ["F", "4e", 0.1647, 0.0079, 0.1921], ["F", "4e", 0.2855, 0.5668, 0.4123], ["F", "4e", 0.3007, 0.6098, 0.0613]], "relaxed_in": "r²SCAN", "starting_structure": "a guess, made by putting other elements into another crystal's structure, and relaxing or resizing it with learned potentials"}, "ground_state": {"method": "r²SCAN", "program": "our DFT code", "energy_above_hull_meV_per_atom": 0, "magnetic_order": "ferromagnetic", "kind_of_order_is_decided_in_this_method": false}, "notes_on_the_results": {"notes": ["The remaining notes are on the crystal's structure and ground state.", "The magnetic order is undecided, since the lowest states are too close to rank with confidence.", "Without a U, the gap in r²SCAN of a compound with moments on an open d shell can be several times too narrow."]}, "run_times": {"this_property": ["Our DFT code, r²SCAN single point with Bader charges (26 atoms, 112 k-points, spin-polarised): 40 s on 16 vCPUs (Intel Xeon)."]}}